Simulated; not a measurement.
{"formula": "AsTe2", "space_group": "P2_1", "property": "Bader charges", "method": {"name": "r²SCAN+rVV10, with Bader's analysis of the density", "program": "our DFT code", "known_error": "In our tests on over 100 crystals, our DFT code's and VASP's mean charges of an element differed by 0.01 e in the median, and by about 0.3 e at most, in perchlorates, where our DFT code's match a calculation with all the electrons."}, "notes": ["Sites are numbered by element in the order of the structure's list, and are given only where an element's atoms differ by 0.05 e or more.", "A Bader charge is not an oxidation state: in a salt it's usually smaller, and in an alloy it also counts how the atoms share the space.", "Our own script averages the atoms' charges, and gives any maximum of the density on a bond between two like atoms of a non-metal or metalloid to those atoms.", "The values leave out spin–orbit coupling.", "The remaining notes are on the crystal's structure and ground state.", "With spin–orbit coupling a gap in r²SCAN+rVV10 is usually too narrow, so it needn't be nearer the real one than the gap without."], "caution": "The crystal's structure or ground state is in some doubt; see the notes after the results.", "values": {"mean_charges_e": {"As": 0.13, "Te": -0.06}, "charges_of_unlike_sites_e": {"Te1": -0.08, "Te2": -0.11, "Te3": -0.09, "Te4": -0.02, "Te5": -0.07, "Te6": -0.08, "Te7": -0.04, "Te8": -0.03}, "mean_basin_volumes_Å3": {"As": 23.2, "Te": 34.9}}, "structure": {"cell": {"a": 7.963, "b": 11.249, "c": 8.626, "beta": 105.52}, "sites": [["As", "2a", 0.0656, 0.0053, 0.1527], ["As", "2a", 0.05, 0.5, 0.3829], ["As", "2a", 0.2467, 0.7815, 0.9248], ["As", "2a", 0.3503, 0.7873, 0.4592], ["Te", "2a", 0.0087, 0.7731, 0.636], ["Te", "2a", 0.018, 0.7767, 0.1162], ["Te", "2a", 0.2832, 0.0101, 0.9571], ["Te", "2a", 0.2866, 0.0137, 0.4448], ["Te", "2a", 0.2708, 0.4972, 0.6808], ["Te", "2a", 0.2853, 0.5172, 0.2037], ["Te", "2a", 0.4189, 0.2744, 0.7193], ["Te", "2a", 0.4368, 0.294, 0.2401]], "relaxed_in": "r²SCAN+rVV10", "starting_structure": "a guess, made by putting other elements into another crystal's structure, and relaxing or resizing it with learned potentials"}, "ground_state": {"method": "r²SCAN+rVV10", "program": "our DFT code", "energy_above_hull_meV_per_atom": 48, "magnetic_order": "none"}, "notes_on_the_results": {"notes": ["The remaining notes are on the crystal's structure and ground state.", "In r²SCAN+rVV10, a gap as narrow as this crystal's is often half the real one, or less.", "Spin–orbit coupling takes the ground state's density of states at the Fermi level from 0.00 to 0.02 per eV per atom."]}, "run_times": {"this_property": ["Our DFT code, r²SCAN+rVV10 single point with Bader charges (24 atoms, 60 k-points): 56 s on 16 vCPUs (AMD EPYC)."]}}